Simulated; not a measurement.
{"formula": "Ce2GeAt2", "space_group": "P-3m1", "property": "band gap", "method": {"name": "HSE06, without phonons or spin–orbit coupling", "program": "dft", "known_error": "We have no test on such magnets, and in our tests on 44 magnetic insulators of 3d metals HSE06 missed the measured gap by 0.7 eV on average."}, "notes": ["Whether the gap is direct is judged in the zone of the magnetic cell, which is twice as large as the crystal's primitive cell and folds its bands.", "Spin–orbit coupling, which is left out, splits a partly filled f shell, and may change this gap markedly.", "The remaining notes are on the crystal's structure and ground state.", "Nearly all the compounds of At from which the hull is built are copies of like elements' compounds, so a missing competing phase is likelier than usual.", "r²SCAN leaves the 4f electron of trivalent Ce at the Fermi level, which can make an insulator a metal. A partly filled 4f shell has several states in r²SCAN, and a calculation can end in one that is up to 0.1 eV per atom above the lowest. Spin–orbit coupling, left out unless a result names it, is strong in At. In our r²SCAN tests it raised four astatides' formation energies by 0.2 eV per At atom, lowered KAtF₄'s by as much, and narrowed the astatides' gaps by up to 0.9 eV.", "r²SCAN+rVV10 can choose the wrong magnetic order, or give one to a crystal that really has none."], "caution": "The crystal's structure or ground state is in some doubt; see the notes after the results.", "values": {"band_gap_eV": 0.67, "gap_type": "indirect", "least_direct_gap_eV": 0.73, "band_gap_with_spin_orbit_eV": null}, "structure": {"cell": {"a": 4.435, "c": 11.096}, "sites": [["Ce", "2d", "1/3", "2/3", 0.1481], ["Ge", "1a", 0, 0, 0], ["At", "2d", "1/3", "2/3", 0.6565]], "relaxed_in": "r²SCAN+rVV10", "starting_structure": "a guess, made by putting other elements into another crystal's structure, with its cell estimated from like compounds, by learned potentials and a fit to DFT's volumes"}, "ground_state": {"method": "r²SCAN+rVV10", "program": "dft", "energy_above_hull_meV_per_atom": 0, "band_gap_eV": 0.16, "band_gap_with_spin_orbit_eV": 0.11, "magnetic_order": "antiferromagnetic", "kind_of_order_is_decided_in_this_method": false}, "notes_on_the_results": {"notes": ["HSE06 with spin–orbit coupling isn't set up here for magnets. The change that the coupling makes in r²SCAN+rVV10 would leave a gap of 0.62 eV, but what it does to this partly filled shell there needn't hold in HSE06.", "The remaining notes are on the crystal's structure and ground state.", "Five compounds that might be among its lowest competing phases went uncalculated, so the energy above the hull may be too low.", "The magnetic order is undecided, since the states that were compared may fill their orbitals differently."]}, "run_times": {"this_property": ["HSE06 single point with band energies, 3 runs (10 atoms, 25 k-points, spin-polarised): from 18 min to 33 min (both of those: bands at 7 k-points) on 16 vCPUs (Intel Xeon), summing to 71 min.", "PBEsol+U single point, 2 runs (10 atoms, 10 k-points, spin-polarised): 41 s to 1.9 min each on 4 vCPUs (Intel Xeon).", "PBEsol+U search for the lowest filling of the orbitals (10 atoms, 10 k-points, spin-polarised, light settings): 89 s on 4 vCPUs (Intel Xeon).", "Together these used 19 vCPU-hours."]}}